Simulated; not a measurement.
{"material": "I4/mmm HfH₂(112) on Pm-3m Ca₃SnO(100)", "family": "metals on semiconductors and insulators", "design": {"substrate": "Ca3SnO", "film": "HfH2", "fit": 1}, "method": "One abrupt interface between two stoichiometric slabs in vacuum, at 0 K, with the film strained to the substrate. Indices are on the axes of each space group's standard setting. Each crystal was relaxed beforehand in r²SCAN+rVV10 in VASP. The learned potential PET-MAD ranked its faces and endings, and with D3 chose the arrangement, and but for magnetic metals and some other magnets set the film's thinning and inner displacements and each slab's far face, which DFT holds as they are. r²SCAN+rVV10 in our DFT code (PAW, 480 eV, dipole correction) relaxed up to 6 Å on each side of the interface, and the same atoms of each slab alone, for up to three pairs of endings. The values are those of the pair with the highest work of separation less the cost of its two cuts, which is the potential's less what the bare slabs gain in DFT. Band edges are those of the unstrained bulk crystals in HSE06, plus any spin–orbit shift from r²SCAN in VASP, lined up by the atoms' potentials in each slab's middle, and followed to the interface along any field there.", "check_against_measurements": {"summary": "The barriers were compared with published measurements on 249 pairs, whatever face was measured and with a pair's two barriers related by its measured gap, and were 0.45 eV off for electrons and 0.53 for holes (root mean square), with the largest misses on wide gaps. Their differences between two substrates under one metal beat predicting none, though for electrons only narrowly without the gaps of over 5 eV, but those between two metals on one substrate didn't: they were 0.44 eV off against 0.38, though 70% of those measured at 0.2 eV or more had the right sign. The works were compared with those of 62 pairs, mostly from liquid drops on ceramics or glass and then raised by 28% (the median by which the solid metals' calculated surface energies exceed their liquids' measured surface tensions), and were 0.76 J/m² too high on average, most of all on nitrides, SiC and diamond, and their differences were worse than predicting none (1.04 against 0.54 J/m²). The dipole is unchecked. Where two metals' barriers were calculated to differ by 0.65 eV or more, the measured difference was typically a third of that, so a ranking of metals is the calculation's, and may not hold in real contacts. The 25 electron barriers that were calculated at 0.6 eV or less, with 1.5 eV or more for holes, were 0.5 eV too low on average. About a fifth of the library was added after this comparison: most of its magnets, ordered alloys and semimetals, every crystal of over 24 atoms, and those with Pr, Nd or a noble gas. Eleven electron barriers with those metals, seven of them Cr's, were then 0.77 eV off, or 0.43 without Cr on BN, which was 2.2 eV too low. Three more were stopped unfinished.", "properties": {"electron barrier": {"bar": "missed, with an error in a change of substrate of 0.63 eV, against a bar of 0.40 and 1.31 for predicting no change", "least_change_taken_as_resolved": "0.65 eV"}, "hole barrier": {"bar": "missed, with an error in a change of substrate of 0.80 eV, against a bar of 0.40 and 1.71 for predicting no change", "least_change_taken_as_resolved": "0.8 eV"}}, "failed": {"a barrier's change between two metals on one substrate": "an error of 0.44 eV, against a bar of 0.40 and 0.38 for predicting no change", "work of separation": "an error in a change of 1.04 J/m², against a bar of 0.45 and 0.54 for predicting no change"}}, "known_limit": "Against measurements of liquid metals on crystals with a gap, this method's works of separation did worse than predicting no change. They are those of ideal, clean faces, and can be many times the measured ones, above all on diamond, SiC and nitrides.", "warnings": ["Nothing tests how far the two crystals would react in time, or whether this interface could be grown. Other faces, endings or oxygen contents can give very different values."], "caution": "Some of these results are doubtful; see the notes after them.", "substrate": {"formula": "Ca3SnO", "space_group": "Pm-3m", "lattice_lengths_A": [4.809, 4.809, 4.809], "face": "(100)", "cells_in_the_ending": 2, "outer_planes_before_relaxing": "Ca₂O, Ca₂Sn₂ at 2.4 Å", "on_the_relaxed_bare_face": "each element's outermost atom lies at a depth of 0.0 Å for O, 0.0 Å for Ca and 2.1 Å for Sn", "hse06_gap_eV": 0.24, "r2scan_rvv10_gap_without_spin_orbit_coupling_eV": 0.12, "spin_orbit_coupling_included": true, "bare_ionisation_energy_eV": 1.56, "bare_electron_affinity_eV": 1.32}, "film": {"formula": "HfH2", "space_group": "I4/mmm", "lattice_lengths_A": [3.45, 3.45, 4.309], "face": "(112)", "cells_in_the_ending": 1, "outer_planes_before_relaxing": "HfH₂, HfH₂ at 1.6 Å", "on_the_relaxed_bare_face": "each element's outermost atom lies at a depth of 0.0 Å for H and 0.3 Å for Hf", "note": "The lattice lengths are the unstrained crystal's, and the bare levels the strained film's.", "bare_work_function_eV": 3.36}, "fit": "3 cells of HfH₂(112) on 2 of Ca₃SnO(100), with [1-10] along [001], in 46.2 Å² and 113 atoms; the film is strained by −1.4% and −1.5% in the plane and +2.1% along its normal", "values": {"electron_barrier_eV": 0.62, "hole_barrier_eV": -0.38, "work_of_separation_J_per_m2": 1.34, "shortest_distance_across_A": 2.03, "interface_dipole_eV": 1.41}, "standard_errors": {"electron_barrier_eV": 0.38, "hole_barrier_eV": 0.38, "interface_dipole_eV": 0.38}, "definitions": {"electron_barrier_eV": "The substrate's conduction edge less the Fermi level.", "hole_barrier_eV": "The Fermi level less the substrate's valence edge.", "work_of_separation_J_per_m2": "The energy to part the interface into two relaxed slabs, with the film still strained.", "shortest_distance_across_A": "The shortest distance between an atom of the substrate and one of the film.", "interface_dipole_eV": "How far joining raises the film's levels against the substrate's, from where a common vacuum level puts them.", "standard_errors": "Rough allowances for tied endings, a field in a slab, charge in r²SCAN's bands or a semimetal's gap on the k-mesh. They aren't statistical, and leave out the method's own error."}, "search": ["the learned potential PET-MAD, with D3's dispersion, relaxed 32 placings, and has a work of separation of 1.45 J/m² for this one", "Ca₃SnO(100) is made neutral by a partly filled outer plane, and ends, before relaxing and in 2 cells of its face, in Ca₂O, Ca₂Sn₂ at 2.4 Å", "HfH₂ ends, before relaxing and in one cell of its face, in HfH₂, HfH₂ at 1.6 Å"], "other_endings": [], "bonding": "shortest distance across 2.03 Å (Hf–O, the film's atom first); contacts within 1.17 times their covalent radii and 0.7 Å of both atoms' shortest: Hf–O 2.2 per nm² at 2.03 Å, Hf–Ca 2.2 per nm² at 3.18 Å", "structure": {"cell_A": [[0.0, 4.809, 0.0], [-9.618, 0.0, 0.0], [0.0, 0.0, 50.4]], "symbols": "Ca Ca O Ca Sn Ca Sn Ca Ca O Ca Ca O Ca Sn Ca Sn Ca Ca O Ca Ca O Ca Sn Ca Sn Ca Ca O Ca Ca O Ca Sn Ca Sn Ca Ca O Ca Ca O Ca Sn Ca Sn Ca Ca O Hf H H Hf H H Hf H H Hf H H Hf H H Hf H H Hf H H Hf H H Hf H H Hf H H Hf H H Hf H H Hf H H Hf H H Hf H H Hf H H Hf H H Hf H H Hf H H Hf H H Hf H H", "substrate_atoms": 50, "positions_from_the_learned_potential_A": [[-0.24, 2.4, 7.25], [-2.87, 4.8, 7.21], [-2.35, 2.41, 7.2], [-2.69, 2.4, 9.48], [-0.01, 0.0, 9.33], [-6.95, 2.4, 9.43], [-4.83, 4.81, 9.66], [-0.01, 2.41, 11.76], [-2.39, 0.0, 11.89], [-2.39, 2.4, 11.91], [-4.81, 2.41, 11.98], [-7.23, 0.0, 11.85], [-7.23, 2.4, 11.84], [-2.4, 2.4, 14.27], [0.0, 0.0, 14.27], [-7.21, 2.4, 14.27], [-4.81, 0.0, 14.27], [0.0, 2.4, 16.68], [-2.4, 0.0, 16.68], [-2.4, 2.4, 16.68], [-4.81, 2.4, 16.68], [-7.21, 0.0, 16.68], [-7.21, 2.4, 16.68], [-2.4, 2.4, 19.08], [0.0, 0.0, 19.08], [-7.21, 2.4, 19.08], [-4.81, 0.0, 19.08], [0.0, 2.4, 21.49], [-2.4, 0.0, 21.49], [-2.4, 2.4, 21.49], [-4.81, 2.4, 21.49], [-7.21, 0.0, 21.49], [-7.21, 2.4, 21.49], [-2.4, 2.4, 23.89], [0.0, 0.0, 23.89], [-7.21, 2.4, 23.89], [-4.81, 0.0, 23.89], [-0.01, 2.4, 26.2], [-2.43, 0.0, 26.37], [-2.4, 2.4, 26.35], [-4.8, 2.4, 26.41], [-7.19, 4.81, 26.28], [-7.22, 2.4, 26.26], [-2.05, 2.4, 28.84], [-9.59, 4.81, 28.56], [-7.47, 2.4, 28.69], [-4.89, 4.81, 28.67], [-4.93, 2.4, 30.65], [-7.82, 4.81, 31.11], [-7.12, 2.4, 31.13], [-8.0, 2.4, 42.83], [-9.58, 3.61, 43.2], [-9.58, 1.19, 43.2], [-9.39, 4.81, 41.48], [-7.79, 1.17, 41.35], [-7.8, 3.63, 41.35], [-7.62, 2.4, 39.72], [-9.22, 3.65, 39.77], [-9.22, 1.16, 39.77], [-9.06, 4.81, 38.11], [-7.46, 1.22, 38.11], [-7.46, 3.58, 38.11], [-7.32, 2.4, 36.48], [-8.91, 3.65, 36.43], [-8.91, 1.16, 36.43], [-8.79, 0.0, 34.71], [-7.21, 1.23, 34.81], [-7.21, 3.58, 34.81], [-7.08, 2.41, 33.18], [-8.74, 3.62, 32.99], [-8.75, 1.19, 32.99], [-1.59, 2.4, 42.83], [-3.16, 3.61, 43.2], [-3.16, 1.19, 43.2], [-2.98, 4.81, 41.48], [-1.38, 1.17, 41.35], [-1.38, 3.63, 41.35], [-1.21, 2.4, 39.72], [-2.81, 3.65, 39.77], [-2.81, 1.16, 39.77], [-2.65, 4.81, 38.11], [-1.04, 1.22, 38.11], [-1.04, 3.58, 38.11], [-0.88, 2.4, 36.48], [-2.49, 3.64, 36.48], [-2.49, 1.17, 36.48], [-2.34, 0.0, 34.8], [-0.74, 1.23, 34.78], [-0.74, 3.58, 34.78], [-0.74, 2.41, 33.21], [-2.31, 3.62, 33.07], [-2.31, 1.19, 33.07], [-4.8, 2.4, 42.83], [-6.37, 3.61, 43.2], [-6.37, 1.19, 43.2], [-6.19, 4.81, 41.48], [-4.59, 1.17, 41.35], [-4.59, 3.63, 41.35], [-4.42, 2.4, 39.72], [-6.02, 3.65, 39.77], [-6.02, 1.16, 39.77], [-5.85, 4.81, 38.11], [-4.25, 1.22, 38.11], [-4.25, 3.58, 38.11], [-4.11, 2.41, 36.52], [-5.73, 3.65, 36.44], [-5.73, 1.16, 36.44], [-5.63, 0.0, 34.73], [-3.99, 1.11, 34.96], [-3.99, 3.71, 34.96], [-3.8, 2.41, 33.57], [-5.4, 3.56, 33.04], [-5.4, 1.25, 33.03]], "relaxed_positions_A": [[-0.24, 2.4, 7.25], [-2.87, 4.8, 7.21], [-2.35, 2.41, 7.2], [-2.69, 2.4, 9.48], [-0.01, 0.0, 9.33], [-6.95, 2.4, 9.43], [-4.83, 4.81, 9.66], [-0.01, 2.41, 11.76], [-2.39, 0.0, 11.89], [-2.39, 2.4, 11.91], [-4.81, 2.41, 11.98], [-7.23, 0.0, 11.85], [-7.23, 2.4, 11.84], [-2.4, 2.4, 14.27], [0.0, 0.0, 14.27], [-7.21, 2.4, 14.27], [-4.81, 0.0, 14.27], [0.0, 2.4, 16.68], [-2.4, 0.0, 16.68], [-2.4, 2.4, 16.68], [-4.81, 2.4, 16.68], [-7.21, 0.0, 16.68], [-7.21, 2.4, 16.68], [-2.4, 2.4, 19.08], [0.0, 0.0, 19.08], [-7.21, 2.4, 19.08], [-4.81, 0.0, 19.08], [0.0, 2.4, 21.49], [-2.4, 0.0, 21.49], [-2.4, 2.4, 21.49], [-4.81, 2.4, 21.49], [-7.21, 0.0, 21.49], [-7.21, 2.4, 21.49], [-2.4, 2.4, 23.89], [0.0, 0.0, 23.89], [-7.21, 2.4, 23.89], [-4.81, 0.0, 23.89], [-0.02, 2.4, 26.18], [-2.44, -0.0, 26.34], [-2.4, 2.4, 26.32], [-4.8, 2.4, 26.38], [-7.2, 4.81, 26.26], [-7.24, 2.4, 26.26], [-2.08, 2.4, 28.81], [-9.63, 4.81, 28.54], [-7.46, 2.4, 28.65], [-4.89, 4.81, 28.64], [-4.88, 2.4, 30.61], [-7.75, 4.81, 31.05], [-7.07, 2.4, 31.14], [-8.08, 2.4, 42.85], [-9.65, 3.61, 43.22], [-9.65, 1.19, 43.22], [-9.47, 4.81, 41.5], [-7.87, 1.17, 41.37], [-7.87, 3.63, 41.37], [-7.7, 2.4, 39.74], [-9.3, 3.65, 39.79], [-9.3, 1.16, 39.79], [-9.13, 4.81, 38.13], [-7.53, 1.23, 38.13], [-7.53, 3.58, 38.13], [-7.34, 2.41, 36.49], [-8.93, 3.66, 36.42], [-8.93, 1.15, 36.42], [-8.75, 0.0, 34.68], [-7.19, 1.24, 34.81], [-7.19, 3.57, 34.81], [-7.0, 2.41, 33.17], [-8.69, 3.6, 33.01], [-8.69, 1.21, 33.01], [-1.67, 2.4, 42.85], [-3.24, 3.61, 43.22], [-3.24, 1.19, 43.22], [-3.05, 4.81, 41.5], [-1.46, 1.17, 41.37], [-1.46, 3.63, 41.37], [-1.29, 2.4, 39.74], [-2.88, 3.65, 39.79], [-2.88, 1.16, 39.79], [-2.72, 4.81, 38.13], [-1.12, 1.23, 38.13], [-1.12, 3.58, 38.13], [-0.91, 2.41, 36.46], [-2.52, 3.65, 36.5], [-2.52, 1.16, 36.5], [-2.3, 0.0, 34.8], [-0.72, 1.24, 34.77], [-0.72, 3.57, 34.77], [-0.73, 2.41, 33.21], [-2.29, 3.65, 33.1], [-2.29, 1.16, 33.1], [-4.87, 2.4, 42.85], [-6.44, 3.61, 43.22], [-6.44, 1.19, 43.22], [-6.26, 4.81, 41.5], [-4.66, 1.17, 41.37], [-4.66, 3.63, 41.37], [-4.49, 2.4, 39.74], [-6.09, 3.65, 39.79], [-6.09, 1.16, 39.79], [-5.93, 4.81, 38.13], [-4.32, 1.23, 38.13], [-4.32, 3.58, 38.13], [-4.14, 2.41, 36.52], [-5.75, 3.67, 36.46], [-5.75, 1.14, 36.46], [-5.6, 0.0, 34.7], [-3.97, 1.1, 34.97], [-3.97, 3.71, 34.97], [-3.76, 2.41, 33.59], [-5.34, 3.57, 33.03], [-5.34, 1.24, 33.03]], "largest_force_eV_per_A": 0.031}, "notes_on_the_results": {"warnings": ["Ca₃SnO's bare levels, and so the dipole, are those of its partly filled plane, and may be far from a real surface's. So may the line-up, where the crystals hardly bond.", "r²SCAN all but closes Ca₃SnO's gap, so its edges are less sure.", "The Fermi level has reached r²SCAN's own valence band, whose carriers hold it back, so the barriers are less sure. The edges are read just behind the relaxed atoms.", "A negative barrier's size isn't reliable, since the edges were corrected after the charge had settled, and the k-mesh misses the band's extremum. It means that there is little or no barrier, and that the other is about the gap."]}, "run_times": ["structure search with the learned potential PET-MAD and D3 (113 atoms): 171 s on 16 vCPUs (AMD EPYC).", "r²SCAN+rVV10 potentials and edges of a bulk crystal in our DFT code (5 atoms): 4 s on 16 vCPUs (AMD EPYC).", "HSE06 band edges of a bulk crystal in our DFT code (5 atoms): 8 s on 16 vCPUs (AMD EPYC).", "r²SCAN+rVV10 relaxation of a slab in our DFT code, 3 runs (50 to 113 atoms): 48 to 455 s each on 16 vCPUs (AMD EPYC, Intel Xeon).", "r²SCAN+rVV10 single point of a slab in our DFT code, 3 runs (50 to 113 atoms): 74 to 718 s each on 16 vCPUs (AMD EPYC, Intel Xeon)."]}